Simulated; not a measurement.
{"material": "Cmcm Fe₃Al₂Si₄(001) on P6₃/mmc LaSeF(0001)", "family": "metals on semiconductors and insulators", "design": {"substrate": "LaSeF", "film": "Fe3Al2Si4", "fit": 1}, "method": "One abrupt interface between two stoichiometric slabs in vacuum, at 0 K, with the film strained to the substrate. Indices are on the axes of each space group's standard setting. Each crystal was relaxed beforehand in r²SCAN+rVV10 in VASP. The learned potential PET-MAD ranked its faces and endings, and with D3 chose the arrangement, and but for magnetic metals and some other magnets set the film's thinning and inner displacements and each slab's far face, which DFT holds as they are. r²SCAN+rVV10 in our DFT code (PAW, 480 eV, dipole correction) relaxed up to 6 Å on each side of the interface, and the same atoms of each slab alone, for up to three pairs of endings. The values are those of the pair with the highest work of separation less the cost of its two cuts, which is the potential's less what the bare slabs gain in DFT. Band edges are those of the unstrained bulk crystals in HSE06, plus any spin–orbit shift from r²SCAN in VASP, lined up by the atoms' potentials in each slab's middle, and followed to the interface along any field there.", "check_against_measurements": {"summary": "The barriers were compared with published measurements on 249 pairs, whatever face was measured and with a pair's two barriers related by its measured gap, and were 0.45 eV off for electrons and 0.53 for holes (root mean square), with the largest misses on wide gaps. Their differences between two substrates under one metal beat predicting none, though for electrons only narrowly without the gaps of over 5 eV, but those between two metals on one substrate didn't: they were 0.44 eV off against 0.38, though 70% of those measured at 0.2 eV or more had the right sign. The works were compared with those of 62 pairs, mostly from liquid drops on ceramics or glass and then raised by 28% (the median by which the solid metals' calculated surface energies exceed their liquids' measured surface tensions), and were 0.76 J/m² too high on average, most of all on nitrides, SiC and diamond, and their differences were worse than predicting none (1.04 against 0.54 J/m²). The dipole is unchecked. Where two metals' barriers were calculated to differ by 0.65 eV or more, the measured difference was typically a third of that, so a ranking of metals is the calculation's, and may not hold in real contacts. The 25 electron barriers that were calculated at 0.6 eV or less, with 1.5 eV or more for holes, were 0.5 eV too low on average. About a fifth of the library was added after this comparison: most of its magnets, ordered alloys and semimetals, every crystal of over 24 atoms, and those with Pr, Nd or a noble gas. Eleven electron barriers with those metals, seven of them Cr's, were then 0.77 eV off, or 0.43 without Cr on BN, which was 2.2 eV too low. Three more were stopped unfinished.", "properties": {"electron barrier": {"bar": "missed, with an error in a change of substrate of 0.63 eV, against a bar of 0.40 and 1.31 for predicting no change", "least_change_taken_as_resolved": "0.65 eV"}, "hole barrier": {"bar": "missed, with an error in a change of substrate of 0.80 eV, against a bar of 0.40 and 1.71 for predicting no change", "least_change_taken_as_resolved": "0.8 eV"}}, "failed": {"a barrier's change between two metals on one substrate": "an error of 0.44 eV, against a bar of 0.40 and 0.38 for predicting no change", "work of separation": "an error in a change of 1.04 J/m², against a bar of 0.45 and 0.54 for predicting no change"}}, "known_limit": "Against measurements of liquid metals on crystals with a gap, this method's works of separation did worse than predicting no change. They are those of ideal, clean faces, and can be many times the measured ones, above all on diamond, SiC and nitrides.", "warnings": ["Nothing tests how far the two crystals would react in time, or whether this interface could be grown. Other faces, endings or oxygen contents can give very different values."], "caution": "Some of these results are doubtful; see the notes after them.", "substrate": {"formula": "LaSeF", "space_group": "P6_3/mmc", "lattice_lengths_A": [4.205, 4.205, 8.193], "face": "(0001)", "cells_in_the_ending": 2, "outer_planes_before_relaxing": "Se, La₂F₂ at 2.0 Å", "on_the_relaxed_bare_face": "each element's outermost atom lies at a depth of 0.0 Å for Se, 1.3 Å for F and 1.6 Å for La", "hse06_gap_eV": 2.45, "r2scan_rvv10_gap_without_spin_orbit_coupling_eV": 2.08, "spin_orbit_coupling_included": true, "bare_ionisation_energy_eV": 7.1, "bare_electron_affinity_eV": 4.66}, "film": {"formula": "Fe3Al2Si4", "space_group": "Cmcm", "lattice_lengths_A": [3.621, 12.104, 9.961], "face": "(001)", "cells_in_the_ending": 1, "outer_planes_before_relaxing": "FeAl, FeSi₂ at 1.4 Å, FeAl at 2.7 Å", "on_the_relaxed_bare_face": "each element's outermost atom lies at a depth of 0.0 Å for Al, 0.4 Å for Fe and 0.9 Å for Si", "note": "The lattice lengths are the unstrained crystal's, and the bare levels the strained film's.", "bare_work_function_eV": 4.07}, "fit": "4 cells of Fe₃Al₂Si₄(001) on 6 of LaSeF(0001), with [100] along [01-10], in 91.9 Å² and 198 atoms; the film is strained by +4.2% and +0.6% in the plane and −0.9% along its normal", "values": {"electron_barrier_eV": -0.01, "hole_barrier_eV": 2.46, "work_of_separation_J_per_m2": 1.24, "shortest_distance_across_A": 2.36, "interface_dipole_eV": -0.58}, "standard_errors": {"electron_barrier_eV": 0.2, "hole_barrier_eV": 0.2, "interface_dipole_eV": 0.2}, "definitions": {"electron_barrier_eV": "The substrate's conduction edge less the Fermi level.", "hole_barrier_eV": "The Fermi level less the substrate's valence edge.", "work_of_separation_J_per_m2": "The energy to part the interface into two relaxed slabs, with the film still strained.", "shortest_distance_across_A": "The shortest distance between an atom of the substrate and one of the film.", "interface_dipole_eV": "How far joining raises the film's levels against the substrate's, from where a common vacuum level puts them.", "standard_errors": "Rough allowances for tied endings, a field in a slab, charge in r²SCAN's bands or a semimetal's gap on the k-mesh. They aren't statistical, and leave out the method's own error."}, "search": ["the learned potential PET-MAD, with D3's dispersion, relaxed 96 placings of 6 pairs of endings, and has a work of separation of 1.41 J/m² for this one", "LaSeF(0001) is made neutral by a partly filled outer plane, and ends, before relaxing and in 2 cells of its face, in Se, La₂F₂ at 2.0 Å", "Fe₃Al₂Si₄ ends, before relaxing and in one cell of its face, in FeAl, FeSi₂ at 1.4 Å, FeAl at 2.7 Å"], "other_endings": ["in the same DFT with Fe₃Al₂Si₄ ending in Si, FeAl at 1.0 Å, FeSi₂ at 2.4 Å (the cut goes through a plane of Si₂, and leaves it partly filled, with Si), which ranks 0.23 J/m² behind: electron barrier 0.02 eV, hole barrier 2.43 eV, dipole +0.56 eV and work of separation 1.12 J/m², with a bare work function of 5.24 eV for Fe₃Al₂Si₄ and Fe–Se nearest across (its joined cell's furthest atom, of Se, moved 1.18 Å; less sure, for charge in r²SCAN's own bands)", "in the same DFT with Fe₃Al₂Si₄ ending in Si₂, FeAl at 1.3 Å, FeSi₂ at 2.6 Å, which ranks 0.40 J/m² behind: electron barrier 0.01 eV, hole barrier 2.43 eV, dipole +0.02 eV and work of separation 0.90 J/m², with a bare work function of 4.69 eV for Fe₃Al₂Si₄ and Si–Se nearest across (its joined cell's furthest atom, of Se, moved 1.00 Å; less sure, for charge in r²SCAN's own bands)"], "bonding": "shortest distance across 2.36 Å (Fe–Se, the film's atom first); contacts within 1.17 times their covalent radii and 0.7 Å of both atoms' shortest: Fe–Se 5.4 per nm² at 2.36–2.47 Å, Al–Se 4.4 per nm² at 2.38–2.73 Å, Al–La 1.1 per nm² at 3.56 Å, Fe–La 1.1 per nm² at 3.94 Å", "structure": {"cell_A": [[-6.308, -3.642, 0.0], [6.308, -10.926, 0.0], [0.0, 0.0, 48.0]], "symbols": "Se La F La F Se Se La F La F Se Se La F La F Se Se La F La F Se Se La F La F Se Se La F La F Se Se La F La F Se Se La F La F Se Se La F La F Se Se La F La F Se Se La F La F Se Se La F La F Se Se La F La F Se Se La F La F Se Se La F La F Se Si Si Al Fe Fe Si Si Fe Al Si Si Al Fe Fe Si Si Fe Al Si Si Al Fe Fe Si Si Fe Al Si Si Al Fe Fe Si Si Fe Al Si Si Al Fe Fe Si Si Fe Al Si Si Al Fe Fe Si Si Fe Al Si Si Al Fe Fe Si Si Fe Al Si Si Al Fe Fe Si Si Fe Al Si Si Al Fe Fe Si Si Fe Al Si Si Al Fe Fe Si Si Fe Al Si Si Al Fe Fe Si Si Fe Al Si Si Al Fe Fe Si Si Fe Al", "substrate_atoms": 90, "positions_from_the_learned_potential_A": [[-1.97, -10.85, 6.51], [2.2, -6.02, 8.1], [-0.27, -5.01, 7.8], [-0.1, -9.77, 8.54], [-2.0, -8.44, 8.43], [4.13, -7.32, 10.41], [0.07, -7.24, 10.37], [0.0, -4.86, 12.44], [2.1, -6.07, 12.44], [-2.1, -8.5, 12.44], [0.0, -9.71, 12.44], [4.21, -7.28, 14.49], [0.0, -7.28, 14.49], [2.1, -6.07, 16.54], [0.0, -4.86, 16.54], [0.0, -9.71, 16.54], [-2.1, -8.5, 16.54], [4.21, -7.28, 18.58], [0.0, -7.28, 18.58], [0.0, -4.86, 20.63], [2.1, -6.07, 20.63], [-2.1, -8.5, 20.63], [0.0, -9.71, 20.63], [4.2, -7.3, 22.79], [0.01, -7.3, 22.73], [2.08, -6.15, 24.9], [0.11, -4.81, 24.81], [-0.04, -9.71, 24.74], [-2.23, -8.54, 24.88], [-0.16, -7.25, 26.53], [-4.08, -7.21, 6.51], [0.09, -2.38, 8.1], [3.94, -12.3, 7.8], [-2.2, -6.13, 8.54], [-4.11, -4.8, 8.43], [2.03, -3.68, 10.41], [-2.04, -3.6, 10.37], [-2.1, -1.21, 12.44], [0.0, -2.43, 12.44], [-4.21, -4.86, 12.44], [-2.1, -6.07, 12.44], [2.1, -3.64, 14.49], [-2.1, -3.64, 14.49], [0.0, -2.43, 16.54], [-2.1, -1.21, 16.54], [-2.1, -6.07, 16.54], [-4.21, -4.86, 16.54], [2.1, -3.64, 18.58], [-2.1, -3.64, 18.58], [-2.1, -1.21, 20.63], [0.0, -2.43, 20.63], [-4.21, -4.86, 20.63], [-2.1, -6.07, 20.63], [2.11, -3.67, 22.7], [-2.11, -3.63, 22.67], [0.02, -2.43, 24.6], [4.28, -12.08, 24.77], [-2.11, -6.04, 24.56], [-4.26, -4.87, 24.75], [-2.08, -3.56, 26.42], [-6.18, -3.57, 6.51], [4.3, -9.66, 8.1], [1.83, -8.65, 7.8], [-4.3, -2.49, 8.54], [0.1, -12.09, 8.43], [6.24, -10.97, 10.41], [2.17, -10.89, 10.37], [2.1, -8.5, 12.44], [4.21, -9.71, 12.44], [0.0, -12.14, 12.44], [2.1, -13.35, 12.44], [0.0, 0.0, 14.49], [2.1, -10.93, 14.49], [4.21, -9.71, 16.54], [2.1, -8.5, 16.54], [2.1, -13.35, 16.54], [0.0, -12.14, 16.54], [0.0, 0.0, 18.58], [2.1, -10.93, 18.58], [2.1, -8.5, 20.63], [4.21, -9.71, 20.63], [0.0, -12.14, 20.63], [2.1, -13.35, 20.63], [-0.0, -14.52, 22.71], [2.07, -10.95, 22.76], [4.18, -9.74, 24.67], [2.11, -8.57, 24.81], [-4.18, -2.43, 24.68], [-0.07, -12.22, 25.04], [2.24, -11.19, 26.87], [3.41, -6.02, 41.49], [-2.36, -6.95, 41.44], [1.53, -2.75, 40.61], [-1.34, -8.72, 40.3], [-2.63, -6.47, 39.11], [2.8, -4.95, 39.11], [4.04, -7.1, 39.1], [-1.35, -8.71, 37.88], [1.55, -2.79, 37.73], [-2.4, -6.86, 36.8], [3.18, -5.63, 36.51], [-0.77, -9.71, 35.59], [2.13, -3.78, 35.44], [3.42, -6.04, 34.2], [-2.05, -7.48, 34.2], [-3.26, -5.4, 34.2], [2.13, -3.78, 33.0], [-0.78, -9.71, 32.81], [3.18, -5.62, 31.89], [-2.41, -6.89, 31.58], [1.55, -2.74, 30.7], [-1.32, -8.73, 30.58], [-2.74, -6.59, 29.31], [2.82, -5.02, 28.35], [3.95, -6.95, 29.41], [-1.12, -8.66, 28.16], [1.5, -2.72, 27.81], [-4.47, -3.29, 41.49], [2.37, -11.5, 41.44], [-0.05, -10.95, 40.61], [-2.92, -2.34, 40.3], [2.1, -11.02, 39.11], [1.22, -13.14, 39.11], [-3.85, -4.37, 39.1], [-2.92, -2.34, 37.88], [-0.02, -10.99, 37.73], [2.33, -11.41, 36.8], [-4.7, -2.89, 36.51], [-2.35, -3.33, 35.59], [0.55, -11.98, 35.44], [-4.47, -3.31, 34.2], [2.68, -12.03, 34.2], [1.47, -9.95, 34.2], [0.56, -11.99, 32.98], [-2.34, -3.35, 32.78], [-4.69, -2.9, 31.88], [2.35, -11.44, 31.59], [-0.02, -11.01, 30.69], [-2.91, -2.35, 30.5], [2.14, -11.06, 29.33], [1.15, -13.2, 29.09], [-3.85, -4.37, 29.16], [-3.08, -2.19, 28.07], [-0.19, -10.94, 27.97], [0.26, -7.84, 41.49], [0.8, -5.13, 41.44], [-1.62, -4.57, 40.61], [1.81, -6.89, 40.3], [0.53, -4.65, 39.11], [-0.36, -6.77, 39.11], [0.89, -8.92, 39.1], [1.81, -6.89, 37.88], [-1.6, -4.61, 37.73], [0.75, -5.04, 36.8], [0.03, -7.45, 36.51], [2.38, -7.88, 35.59], [-1.03, -5.6, 35.44], [0.26, -7.86, 34.2], [1.11, -5.66, 34.2], [-0.1, -3.58, 34.2], [-1.03, -5.6, 32.98], [2.39, -7.88, 32.81], [0.04, -7.47, 31.95], [0.77, -5.04, 31.59], [-1.61, -4.61, 30.61], [1.81, -6.91, 30.58], [0.66, -4.6, 29.34], [-0.32, -6.84, 29.5], [0.93, -8.96, 29.34], [1.62, -6.99, 28.13], [-1.25, -5.21, 27.95], [-1.32, -1.47, 41.49], [5.53, -9.68, 41.44], [3.11, -9.13, 40.61], [0.23, -0.52, 40.3], [5.26, -9.2, 39.11], [4.38, -11.32, 39.11], [-0.69, -2.55, 39.1], [0.23, -0.51, 37.88], [3.13, -9.17, 37.73], [5.48, -9.59, 36.8], [-1.55, -1.07, 36.51], [0.81, -1.51, 35.59], [3.71, -10.15, 35.44], [-1.32, -1.49, 34.2], [5.84, -10.21, 34.2], [4.63, -8.13, 34.2], [3.71, -10.18, 32.98], [0.8, -1.49, 32.82], [-1.54, -1.09, 31.87], [5.49, -9.61, 31.58], [3.14, -9.18, 30.7], [0.22, -0.48, 30.53], [5.2, -9.15, 29.3], [4.46, -11.36, 29.13], [-0.65, -2.55, 29.23], [0.27, -0.61, 28.13], [3.17, -8.92, 27.91]], "relaxed_positions_A": [[-1.97, -10.85, 6.51], [2.2, -6.02, 8.1], [-0.27, -5.01, 7.8], [-0.1, -9.77, 8.54], [-2.0, -8.44, 8.43], [4.13, -7.32, 10.41], [0.07, -7.24, 10.37], [0.0, -4.86, 12.44], [2.1, -6.07, 12.44], [-2.1, -8.5, 12.44], [0.0, -9.71, 12.44], [4.21, -7.28, 14.49], [0.0, -7.28, 14.49], [2.1, -6.07, 16.54], [0.0, -4.86, 16.54], [0.0, -9.71, 16.54], [-2.1, -8.5, 16.54], [4.21, -7.28, 18.58], [0.0, -7.28, 18.58], [0.0, -4.86, 20.63], [2.1, -6.07, 20.63], [-2.1, -8.5, 20.63], [0.0, -9.71, 20.63], [4.21, -7.3, 22.75], [0.0, -7.29, 22.68], [2.08, -6.14, 24.85], [0.11, -4.8, 24.79], [-0.01, -9.69, 24.74], [-2.22, -8.53, 24.87], [-0.14, -7.26, 26.53], [-4.08, -7.21, 6.51], [0.09, -2.38, 8.1], [3.94, -12.3, 7.8], [-2.2, -6.13, 8.54], [-4.11, -4.8, 8.43], [2.03, -3.68, 10.41], [-2.04, -3.6, 10.37], [-2.1, -1.21, 12.44], [0.0, -2.43, 12.44], [-4.21, -4.86, 12.44], [-2.1, -6.07, 12.44], [2.1, -3.64, 14.49], [-2.1, -3.64, 14.49], [0.0, -2.43, 16.54], [-2.1, -1.21, 16.54], [-2.1, -6.07, 16.54], [-4.21, -4.86, 16.54], [2.1, -3.64, 18.58], [-2.1, -3.64, 18.58], [-2.1, -1.21, 20.63], [0.0, -2.43, 20.63], [-4.21, -4.86, 20.63], [-2.1, -6.07, 20.63], [2.11, -3.67, 22.67], [-2.11, -3.64, 22.64], [-0.01, -2.39, 24.66], [4.22, -12.12, 24.71], [-2.09, -6.04, 24.59], [-4.23, -4.92, 24.71], [-2.07, -3.56, 26.44], [-6.18, -3.57, 6.51], [4.3, -9.66, 8.1], [1.83, -8.65, 7.8], [-4.3, -2.49, 8.54], [0.1, -12.09, 8.43], [6.24, -10.97, 10.41], [2.17, -10.89, 10.37], [2.1, -8.5, 12.44], [4.21, -9.71, 12.44], [0.0, -12.14, 12.44], [2.1, -13.35, 12.44], [0.0, 0.0, 14.49], [2.1, -10.93, 14.49], [4.21, -9.71, 16.54], [2.1, -8.5, 16.54], [2.1, -13.35, 16.54], [0.0, -12.14, 16.54], [0.0, 0.0, 18.58], [2.1, -10.93, 18.58], [2.1, -8.5, 20.63], [4.21, -9.71, 20.63], [0.0, -12.14, 20.63], [2.1, -13.35, 20.63], [-0.01, -14.53, 22.69], [2.07, -10.96, 22.71], [4.19, -9.78, 24.74], [2.14, -8.56, 24.76], [-4.25, -2.48, 24.75], [-0.12, -12.17, 24.98], [2.21, -11.17, 26.83], [3.42, -5.99, 41.49], [-2.35, -6.92, 41.44], [1.54, -2.72, 40.62], [-1.33, -8.68, 40.3], [-2.62, -6.44, 39.11], [2.81, -4.92, 39.12], [4.05, -7.07, 39.1], [-1.33, -8.68, 37.88], [1.56, -2.76, 37.74], [-2.39, -6.83, 36.8], [3.2, -5.59, 36.51], [-0.76, -9.67, 35.59], [2.14, -3.75, 35.44], [3.43, -6.01, 34.21], [-2.04, -7.45, 34.2], [-3.25, -5.36, 34.21], [2.15, -3.77, 32.99], [-0.75, -9.71, 32.8], [3.19, -5.59, 31.87], [-2.37, -6.88, 31.57], [1.61, -2.74, 30.71], [-1.31, -8.73, 30.56], [-2.69, -6.57, 29.28], [2.83, -4.99, 28.31], [3.93, -6.92, 29.4], [-1.12, -8.69, 28.14], [1.55, -2.68, 27.85], [-4.46, -3.26, 41.49], [2.39, -11.47, 41.44], [-0.04, -10.92, 40.62], [-2.91, -2.31, 40.3], [2.11, -10.99, 39.11], [1.23, -13.11, 39.12], [-3.83, -4.34, 39.1], [-2.91, -2.3, 37.88], [-0.01, -10.96, 37.74], [2.34, -11.38, 36.8], [-4.69, -2.86, 36.51], [-2.34, -3.3, 35.59], [0.56, -11.94, 35.44], [-4.46, -3.28, 34.21], [2.7, -12.0, 34.2], [1.48, -9.92, 34.21], [0.58, -11.98, 32.96], [-2.31, -3.34, 32.78], [-4.68, -2.87, 31.85], [2.37, -11.43, 31.55], [-0.01, -11.01, 30.65], [-2.87, -2.35, 30.42], [2.19, -10.98, 29.29], [1.1, -13.11, 29.11], [-3.81, -4.33, 29.16], [-3.22, -2.22, 28.01], [-0.23, -10.96, 27.95], [0.27, -7.81, 41.49], [0.81, -5.1, 41.44], [-1.61, -4.54, 40.62], [1.82, -6.86, 40.3], [0.54, -4.62, 39.11], [-0.34, -6.74, 39.12], [0.9, -8.89, 39.1], [1.82, -6.86, 37.88], [-1.59, -4.58, 37.74], [0.76, -5.01, 36.8], [0.04, -7.42, 36.51], [2.39, -7.85, 35.59], [-1.01, -5.57, 35.44], [0.27, -7.83, 34.21], [1.12, -5.63, 34.2], [-0.09, -3.54, 34.21], [-1.01, -5.59, 32.97], [2.41, -7.86, 32.82], [0.05, -7.44, 31.92], [0.78, -5.02, 31.58], [-1.59, -4.61, 30.6], [1.82, -6.88, 30.56], [0.67, -4.58, 29.33], [-0.3, -6.83, 29.5], [0.92, -8.94, 29.32], [1.63, -6.95, 28.1], [-1.21, -5.19, 27.95], [-1.31, -1.44, 41.49], [5.54, -9.65, 41.44], [3.12, -9.09, 40.62], [0.25, -0.49, 40.3], [5.27, -9.17, 39.11], [4.39, -11.29, 39.12], [-0.68, -2.52, 39.1], [0.24, -0.48, 37.88], [3.14, -9.13, 37.74], [5.49, -9.56, 36.8], [-1.53, -1.04, 36.51], [0.82, -1.48, 35.59], [3.72, -10.12, 35.44], [-1.3, -1.46, 34.21], [5.85, -10.18, 34.2], [4.64, -8.1, 34.21], [3.72, -10.17, 32.97], [0.82, -1.48, 32.82], [-1.53, -1.06, 31.84], [5.49, -9.6, 31.57], [3.13, -9.14, 30.7], [0.24, -0.46, 30.52], [5.13, -9.23, 29.25], [4.5, -11.45, 29.0], [-0.56, -2.54, 29.31], [0.37, -0.56, 28.13], [3.13, -8.86, 27.9]], "largest_force_eV_per_A": 0.064}, "notes_on_the_results": {"warnings": ["LaSeF's bare levels, and so the dipole, are those of its partly filled plane, and may be far from a real surface's. So may the line-up, where the crystals hardly bond.", "The Fermi level has reached r²SCAN's own conduction band, whose carriers hold it back, so the barriers are less sure. The edges are read just behind the relaxed atoms.", "A negative barrier's size isn't reliable, since the edges were corrected after the charge had settled, and the k-mesh misses the band's extremum. It means that there is little or no barrier, and that the other is about the gap."]}, "run_times": ["structure search with the learned potential PET-MAD and D3 (198 atoms): 880 s on 16 vCPUs (AMD EPYC).", "r²SCAN+rVV10 potentials and edges of a bulk crystal in our DFT code (6 atoms): 6 s on 16 vCPUs (AMD EPYC).", "HSE06 band edges of a bulk crystal in our DFT code (6 atoms): 10 s on 16 vCPUs (AMD EPYC).", "r²SCAN+rVV10 relaxation of a slab in our DFT code, 7 runs (90 to 198 atoms): 104 to 1,088 s each on 16 vCPUs (AMD EPYC, Intel Xeon).", "r²SCAN+rVV10 single point of a slab in our DFT code, 3 runs (198 atoms): 661 to 1,026 s each on 60 vCPUs (Intel Xeon).", "r²SCAN+rVV10 single point of a slab in our DFT code, 4 runs (90 to 108 atoms): 148 to 218 s each on 16 vCPUs (AMD EPYC, Intel Xeon)."]}